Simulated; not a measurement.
{"property": "binding of a point defect to a dislocation", "host": "Rh", "host_structure": "fcc", "dislocation": "1/2⟨110⟩ edge dislocation", "burgers_vector": "1/2⟨110⟩, 2.67 Å long", "line": "⟨112⟩", "glide_plane": "{111}", "defect": "interstitial S", "series": ["Interstitials at the 1/2⟨110⟩ edge dislocation in Rh, by defect", "Interstitial S at the dislocations of Rh, by dislocation", "Interstitial S at the 1/2⟨110⟩ edge dislocation in fcc elements, by host"], "definition": "The defect's energy in the perfect crystal less that at its best place found at the core, each over the same cell without it, so that a positive value means attraction. The defect is defined by the atoms added and removed, and may take any shape.", "cell": "A periodic cell of 744 atoms, 9.3 Å long along the line, has two straight dislocations of opposite sign. Each lies 24 Å from the nearest other, and the cell was strained to cancel its mean normal stresses across the line, which leaves shear stresses of up to 1.4 GPa. Like dislocations repeat every 42 Å on a glide plane, which makes a split or spread core narrower than a lone one. One dislocation takes the defect.", "method": "Plane-wave PAW DFT in our DFT code, at 0 K, with no vibrations or spin–orbit coupling. Every run has a cutoff of 330 eV (the middle of its fade, and below the program's default for many elements), with our DFT code's larger frozen core for Rh, and Gaussian smearing of 0.25 eV. PBEsol relaxed the structures, at its own lattice. The values in r²SCAN and RPBE are single points on those, scaled to each one's own volume. Each supercell's energy follows our DFT code's search for lower electronic states, magnetic ones included. The reference is a perfect supercell of 288 atoms with the same length along the line. Forces are under 0.02 eV/Å, with the atoms over 11 Å across the line from the defect held, on a 1×1×2 k-mesh that is shifted by a quarter step. Half-shifted meshes of 2×3×7 and 3×3×7 in the two cells, run from the same moments with no new search, change PBEsol's binding by +0.12 eV, which is added to each method's value. They also decide between places within 0.08 eV.", "search": "At the core the learned potential PET-MAD made 72 relaxations, from unlike hollows and other places and from random leaps. DFT relaxed 2 structures: the lowest of those. The perfect crystal was searched likewise, with 1 in DFT.", "known_errors": "This kind of calculation narrowly missed its check against measurements. r²SCAN gave 9 of 13 bindings within a factor of 1.5 (median error 18%), while H in Al, N in Fe, O in Ta and Ag in Al were 36 to 70% too weak. Differences between like cases had 13 of 16 signs right, but a median error of 53%, where 50% was allowed. That covers only the hosts Al, Fe, Ni, Cu, Ag, Ta and W. In a test with embedded-atom potentials, this cell bound a vacancy 16% more strongly in Al and 26% more strongly in Cu than a cell over twice as wide. In 5 DFT repeats, a line at least half as long again changed the binding by 0.015 eV (3%) on average. In 11 random cases, a search twice as wide and from another seed changed none by over 0.03 eV (3%). On nine bindings in Al, Cu, Mo and W, eight of them in smaller cells, r²SCAN in VASP differed by 0.012 eV (2%) on average, and by at most 0.035 eV (9%). On 27 in Al, Nb and Ta it differed by 0.029 eV (4%) on average, and most for Fe, whose moments differed too: by 0.12 eV (14%) in Ta, and by 0.23 eV in Nb, where our DFT code found no binding. In 58 tests of r²SCAN, PBEsol and RPBE on small cells, these settings gave forces within 0.5% of those at 600 eV with the default cores.", "binding_energy_eV": {"PBEsol": 2.3, "r²SCAN": 2.26, "RPBE": 2.0}, "agreement": "All find attraction. They span 0.30 eV, or 14% of their mean size.", "by_place": {"about": "PBEsol's binding at each unlike place that it relaxed, on the relaxations' mesh, plus the finer meshes' change of the best place's binding. So the other rows can be 0.1 eV off.", "columns": ["x from the core's middle (Å)", "y", "the clean site's volume (% over the crystal's)", "nearest atoms", "binding (eV)"], "rows": [[-4.0, 2.2, 5.7, "6 Rh at 2.16–2.30 Å", 2.3], [3.0, 4.2, 4.2, "6 Rh at 2.15–2.23 Å", 1.97]]}, "structures_in_PBEsol": {"about": "Of the main states. Atoms are given in Å from the guest, with z along the line, and at the core y normal to {111}. The crystal's nearest neighbours are 2.67 Å apart. An interstitial's clean site is the six nearest atoms of the clean cell. A Löwdin charge depends on its basis, and suits only a comparison of the two places.", "clean_core": {"atoms_unlike_the_crystal's_by_common_neighbour_analysis_in_4.63_ang_of_line": {"hcp": 10, "other": 8}}, "at_the_core": {"ang_from_the_core's_middle": 4.6, "side": "away from the extra half-plane (stretched)", "clean_site's_Voronoi_volume_percent_over_the_crystal's": 5.7, "nearest_atoms": "6 Rh at 2.16–2.30 Å", "host_atoms_that_moved_over_0.3_bonds": 0, "Lowdin_charge_e": 0.31, "moment_added_to_the_cell_muB": 0.0, "atoms": ["S 0.00 0.00 0.00", "Rh -0.51 -0.98 -1.85", "Rh 0.00 1.35 1.71", "Rh 1.66 -0.93 1.08", "Rh -1.89 -0.88 0.72", "Rh 1.58 1.29 -0.85", "Rh -1.62 1.38 -0.90", "Rh -0.88 -3.11 -0.24", "Rh 2.99 -0.90 -1.33", "Rh 0.03 3.44 -0.10", "Rh 0.03 -0.84 3.36", "Rh -0.13 1.25 -3.24", "Rh 1.66 -3.09 -0.32", "Rh 2.98 1.27 1.60", "Rh -2.99 1.43 1.45", "Rh 0.38 -3.07 2.03", "Rh -3.22 -0.74 -1.70", "Rh 1.50 -0.85 -3.60"]}, "in_the_perfect_crystal": {"nearest_atoms": "6 Rh at 2.12–2.13 Å", "host_atoms_that_moved_over_0.3_bonds": 0, "Lowdin_charge_e": 0.46, "moment_added_to_the_cell_muB": 0.0, "atoms": ["S 0.00 0.00 0.00", "Rh 0.00 -1.24 -1.73", "Rh 0.00 1.24 1.73", "Rh 1.50 -1.23 0.86", "Rh -1.51 1.23 -0.86", "Rh 1.51 1.23 -0.86", "Rh -1.51 -1.23 0.86", "Rh 0.00 1.11 -3.12", "Rh 0.00 -1.11 3.12", "Rh -2.73 -1.11 -1.56", "Rh 2.72 1.11 1.56", "Rh 2.73 -1.11 -1.56", "Rh 0.00 -3.34 0.00", "Rh -2.73 1.11 1.56", "Rh 0.00 3.34 0.00"]}}, "run_times": ["PBEsol relaxation of the host alone in the dipole's cell, with a search for lower electronic states, in our DFT code (744 atoms): 226 s on one H200.", "a search of a defect's sites and shapes, with the learned potential PET-MAD, 2 runs (288 to 744 atoms): 475 to 476 s each on 16 vCPUs (AMD EPYC, Intel Xeon).", "PBEsol relaxation of the defect in the dipole's cell, with a search for lower electronic states, in our DFT code, 2 runs (745 atoms): 205 to 209 s each on one H200.", "PBEsol single point of the host alone in the dipole's cell, on a finer mesh, in our DFT code (744 atoms): 194 s on one H200.", "PBEsol single point of the defect in the dipole's cell, on a finer mesh, in our DFT code (745 atoms): 174 s on one H200.", "r²SCAN single point of the defect in the dipole's cell, with a search for lower electronic states, in our DFT code (745 atoms): 374 s on one H200.", "r²SCAN single point of the host alone in the dipole's cell, with a search for lower electronic states, in our DFT code (744 atoms): 344 s on one H200.", "RPBE single point of the defect in the dipole's cell, with a search for lower electronic states, in our DFT code (745 atoms): 221 s on one H200.", "RPBE single point of the host alone in the dipole's cell, with a search for lower electronic states, in our DFT code (744 atoms): 210 s on one H200.", "PBEsol relaxation of the host alone in the perfect supercell, with a search for lower electronic states, in our DFT code (288 atoms): 783 s on 16 vCPUs (AMD EPYC).", "PBEsol relaxation of the defect in the perfect supercell, with a search for lower electronic states, in our DFT code (289 atoms): 1,352 s on 16 vCPUs (AMD EPYC).", "PBEsol single point of the host alone in the perfect supercell, on a finer mesh, in our DFT code (288 atoms): 35 s on one H200.", "PBEsol single point of the defect in the perfect supercell, on a finer mesh, in our DFT code (289 atoms): 35 s on one H200.", "r²SCAN single point of the defect in the perfect supercell, with a search for lower electronic states, in our DFT code (289 atoms): 2,634 s on 16 vCPUs (Intel Xeon).", "r²SCAN single point of the host alone in the perfect supercell, with a search for lower electronic states, in our DFT code (288 atoms): 1,391 s on 16 vCPUs (AMD EPYC).", "RPBE single point of the defect in the perfect supercell, with a search for lower electronic states, in our DFT code (289 atoms): 1,535 s on 16 vCPUs (AMD EPYC).", "RPBE single point of the host alone in the perfect supercell, with a search for lower electronic states, in our DFT code (288 atoms): 789 s on 16 vCPUs (AMD EPYC)."]}